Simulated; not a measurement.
{"formula": "Rb2RaTa2O7", "space_group": "I4/mmm", "property": "effective masses", "method": {"name": "r²SCAN without spin–orbit coupling or phonons, as the bare bands' conductivity masses, averaged over each edge's carriers at 300 K", "program": "The DFT code and BoltzTraP2 26.3.1", "known_error": "In our tests against HSE06 with spin–orbit coupling, r²SCAN's mean masses were 8% off for the electrons of 12 semiconductors and 13% off for the holes of nine, which were mostly too light."}, "notes": ["A carrier's mass is the harmonic mean over directions.", "The distance to the next band is the least at one k-point, among the states within 0.1 eV of the edge.", "Spin–orbit coupling on its heavy atoms can change the masses markedly.", "Values are capped at 50 mₑ. A heavier mass is only rough, and the interpolation's noise can make it far too light.", "Coordinates of k are in the reciprocal axes of the conventional cell.", "The remaining notes are on the crystal's structure and ground state.", "Nearly all the compounds of Ra from which the hull is built are copies of like elements' compounds, so a missing competing phase is likelier than usual.", "The gap in r²SCAN is typically 20 to 30% too narrow, by our tests.", "With spin–orbit coupling a gap in r²SCAN is usually too narrow, so it needn't be nearer the real one than the gap without."], "structure": {"cell": {"a": 4.051, "c": 22.861}, "sites": [["Rb", "4e", 0, 0, 0.1931], ["Ra", "2a", 0, 0, 0], ["Ta", "4e", 0, 0, 0.4035], ["O", "2b", 0, 0, 0.5], ["O", "4e", 0, 0, 0.3231], ["O", "8g", 0, 0.5, 0.0903]], "relaxed_in": "r²SCAN", "starting_structure": "a guess, made by putting other elements into another crystal's structure, with its cell estimated from like compounds, by learned potentials and a fit to DFT's volumes"}, "values": {"electron_mass_mₑ": 0.49, "electron_masses_by_direction_mₑ": {"in the ab plane": 0.33, "along c": "over 50"}, "electron_density_of_states_mass_mₑ": 1.2, "effective_density_of_conduction_states_at_300_K_per_cm3": 3.5e+19, "conduction_bottom_at": "Γ", "distance_to_the_next_conduction_band_eV": 0.04, "hole_mass_mₑ": 2.8, "hole_masses_by_direction_mₑ": {"in the ab plane": 1.9, "along c": "over 50"}, "hole_density_of_states_mass_mₑ": 5.4, "effective_density_of_valence_states_at_300_K_per_cm3": 3.1e+20, "valence_top_at": "zone-boundary point k = (0.5, 0.5, 0)", "distance_to_the_next_valence_band_eV": 0.0}, "ground_state": {"method": "r²SCAN", "program": "dft", "energy_above_hull_meV_per_atom": 0, "magnetic_order": "none"}, "notes_on_the_results": {"notes": ["Electrons, whose edge lies at Γ: 0.33 mₑ in the ab plane and 15000 along c, with a harmonic mean of 0.49. Their density-of-states mass, with all bands and valleys, is 1.25 mₑ. At the edge's own wavevector, the next band lies 0.05 eV higher. Among the states within 0.1 eV of the edge, that vertical distance falls to about 0.04 eV.", "Holes, whose edge lies at the zone-boundary point k = (0.5, 0.5, 0): 1.87 mₑ in the ab plane and 570 along c, with a harmonic mean of 2.81. Their density-of-states mass, with all bands and valleys, is 5.37 mₑ. At the edge's own wavevector, the next band lies 0.01 eV lower. Among the states within 0.1 eV of the edge, that vertical distance falls to zero."]}, "run_times": {"this_property": ["r²SCAN single point with band energies, 2 runs (12 atoms, 49 k-points): 8 s (bands at 1 k-point) and 21 s (bands at 40 k-points) on 4 vCPUs (Intel Xeon).", "r²SCAN single point with band energies, 5 runs (12 atoms, 49 k-points): from 7 s (bands at 136 k-points) to 20 s (bands at 320 k-points) on 16 vCPUs (Intel Xeon), summing to 65 s.", "BoltzTraP2, band interpolation and Boltzmann transport (12 atoms, 7 bands, 437 irreducible k-points): 23 s on 4 vCPUs (Intel Xeon).", "Together these used 21 vCPU-minutes."]}}